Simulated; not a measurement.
{"material": "P6₃mc CdSe(11-20) on Pbca ZnAs(100)", "family": "junctions of semiconductors and insulators", "design": {"substrate": "ZnAs", "film": "CdSe", "fit": 1}, "method": "One abrupt interface between two stoichiometric slabs in vacuum, at 0 K, with the film strained to the substrate. Indices are on the axes of each space group's standard setting. Each crystal was relaxed beforehand in r²SCAN+rVV10 in VASP. The learned potential PET-MAD ranked its faces and endings, and with D3 chose the arrangement, and but for magnetic metals and some other magnets set the film's thinning and inner displacements and each slab's far face, which DFT holds as they are. r²SCAN+rVV10 in our DFT code (PAW, 480 eV, dipole correction) relaxed up to 6 Å on each side of the interface, and the same atoms of each slab alone, for up to three pairs of endings. The values are those of the pair with the highest work of separation less the cost of its two cuts, which is the potential's less what the bare slabs gain in DFT. Band edges are those of the unstrained bulk crystals in HSE06, plus any spin–orbit shift, lined up by the atoms' potentials in each slab's middle, and followed to the interface along any field there. The spin–orbit shifts of ZnAs and CdSe are from r²SCAN in VASP.", "check_against_measurements": {"summary": "The valence offsets were compared with published measurements on 103 pairs, whatever face was measured, and the conduction offsets on 40, many of them derived from measured gaps. They were 0.91 and 0.93 eV off (root mean square). Half of the valence offsets were within 0.38 eV, but 19 missed by over 1 eV, and the worst by 3.9 eV. Sorted afterwards, those with a face that is said to be made neutral by a partly filled plane, or with a warning of a field, did no better than predicting no change, and those with a gap of over 6 eV were about 1.2 eV off. The work and the dipole are unchecked. About a fifth of the library was added after this comparison: most of its magnets, ordered alloys and semimetals, every crystal of over 24 atoms, and those with Pr, Nd or a noble gas.", "properties": {"valence offset": {"bar": "missed, with a mean error in a change of 0.92 eV, against a bar of 0.35 and 1.76 for predicting no change", "least_change_taken_as_resolved": "0.95 eV"}, "conduction offset": {"bar": "missed, with a mean error in a change of 0.70 eV, against a bar of 0.35 and 1.42 for predicting no change", "least_change_taken_as_resolved": "0.95 eV"}}}, "warnings": ["Nothing tests how far the two crystals would react in time, or whether this interface could be grown. Other faces, endings or oxygen contents can give very different values."], "caution": "Some of these results are doubtful; see the notes after them.", "substrate": {"formula": "ZnAs", "space_group": "Pbca", "lattice_lengths_A": [5.661, 7.215, 7.531], "face": "(100)", "cells_in_the_ending": 1, "outer_planes_before_relaxing": "As₂, Zn₂ at 0.6 Å, Zn₂ at 1.0 Å, As₂ at 1.6 Å", "on_the_relaxed_bare_face": "each element's outermost atom lies at a depth of 0.0 Å for As and 1.1 Å for Zn", "hse06_gap_eV": 0.91, "r2scan_rvv10_gap_without_spin_orbit_coupling_eV": 0.78, "spin_orbit_coupling_included": true, "bare_ionisation_energy_eV": 5.19, "bare_electron_affinity_eV": 4.28}, "film": {"formula": "CdSe", "space_group": "P6_3mc", "lattice_lengths_A": [4.328, 4.328, 7.049], "face": "(11-20)", "cells_in_the_ending": 1, "outer_planes_before_relaxing": "Cd₂Se₂, Cd₂Se₂ at 2.2 Å", "on_the_relaxed_bare_face": "each element's outermost atom lies at a depth of 0.0 Å for Se and 0.7 Å for Cd", "note": "The lattice lengths are the unstrained crystal's, and the bare levels the strained film's.", "hse06_gap_eV": 1.46, "r2scan_rvv10_gap_without_spin_orbit_coupling_eV": 1.08, "spin_orbit_coupling_included": true, "bare_ionisation_energy_eV": 6.16, "bare_electron_affinity_eV": 4.7}, "fit": "1 cell of CdSe(11-20) on 1 of ZnAs(100), with [0001] along [010], in 54.3 Å² and 108 atoms; the film is strained by +2.4% and +0.4% in the plane and −1.2% along its normal", "values": {"valence_offset_eV": -1.24, "conduction_offset_eV": -0.7, "work_of_separation_J_per_m2": 0.69, "shortest_distance_across_A": 2.6, "interface_dipole_eV": -0.27, "alignment": "staggered (type II), with the lower conduction edge in CdSe and the higher valence edge in ZnAs"}, "standard_errors": {"valence_offset_eV": 0.2, "conduction_offset_eV": 0.2, "interface_dipole_eV": 0.2}, "definitions": {"valence_offset_eV": "The film's valence edge less the substrate's.", "conduction_offset_eV": "The film's conduction edge less the substrate's.", "work_of_separation_J_per_m2": "The energy to part the interface into two relaxed slabs, with the film still strained.", "shortest_distance_across_A": "The shortest distance between an atom of the substrate and one of the film.", "interface_dipole_eV": "How far joining raises the film's levels against the substrate's, from where a common vacuum level puts them.", "standard_errors": "Rough allowances for tied endings, a field in a slab, charge in r²SCAN's bands or a semimetal's gap on the k-mesh. They aren't statistical, and leave out the method's own error."}, "search": ["the learned potential PET-MAD, with D3's dispersion, relaxed 32 placings, and has a work of separation of 0.69 J/m² for this one", "ZnAs ends, before relaxing and in one cell of its face, in As₂, Zn₂ at 0.6 Å, Zn₂ at 1.0 Å, As₂ at 1.6 Å", "CdSe ends, before relaxing and in one cell of its face, in Cd₂Se₂, Cd₂Se₂ at 2.2 Å"], "other_endings": [], "bonding": "shortest distance across 2.60 Å (Cd–As, the film's atom first); contacts within 1.17 times their covalent radii and 0.7 Å of both atoms' shortest: Cd–As 3.7 per nm² at 2.60–2.66 Å, Se–Zn 3.7 per nm² at 2.69–2.75 Å", "structure": {"cell_A": [[7.215, 0.0, 0.0], [0.0, 7.531, 0.0], [0.0, 0.0, 60.48]], "symbols": "As As Zn Zn Zn Zn As As As As Zn Zn Zn Zn As As As As Zn Zn Zn Zn As As As As Zn Zn Zn Zn As As As As Zn Zn Zn Zn As As As As Zn Zn Zn Zn As As As As Zn Zn Zn Zn As As As As Zn Zn Zn Zn As As Cd Cd Se Se Cd Cd Se Se Cd Cd Se Se Cd Cd Se Se Cd Cd Se Se Cd Cd Se Se Cd Cd Se Se Cd Cd Se Se Cd Cd Se Se Cd Cd Se Se Cd Cd Se Se", "substrate_atoms": 64, "positions_from_the_learned_potential_A": [[4.18, 4.56, 7.79], [6.65, 0.8, 7.79], [0.92, 2.31, 8.89], [2.69, 6.08, 8.88], [6.12, 4.93, 9.19], [4.72, 1.16, 9.2], [3.15, 3.08, 9.47], [0.46, 6.85, 9.47], [4.13, 6.82, 10.85], [6.7, 3.06, 10.85], [0.83, 0.99, 11.48], [2.78, 4.75, 11.47], [6.38, 6.52, 11.8], [4.44, 2.76, 11.81], [3.08, 0.78, 12.44], [0.54, 4.55, 12.44], [4.14, 4.53, 13.68], [6.68, 0.76, 13.68], [0.84, 2.76, 14.24], [2.77, 6.53, 14.24], [6.38, 4.77, 14.68], [4.44, 1.0, 14.68], [3.07, 3.0, 15.23], [0.53, 6.77, 15.23], [4.14, 6.77, 16.51], [6.68, 3.0, 16.51], [0.84, 1.0, 17.07], [2.77, 4.77, 17.07], [6.38, 6.53, 17.51], [4.44, 2.76, 17.51], [3.07, 0.76, 18.06], [0.53, 4.53, 18.06], [4.14, 4.53, 19.34], [6.68, 0.76, 19.34], [0.84, 2.76, 19.9], [2.77, 6.53, 19.9], [6.38, 4.77, 20.34], [4.44, 1.0, 20.34], [3.07, 3.0, 20.89], [0.53, 6.77, 20.89], [4.14, 6.77, 22.17], [6.68, 3.0, 22.17], [0.84, 1.0, 22.73], [2.77, 4.77, 22.73], [6.38, 6.53, 23.17], [4.44, 2.76, 23.17], [3.07, 0.76, 23.72], [0.53, 4.53, 23.72], [4.12, 4.54, 24.98], [6.7, 0.77, 24.97], [0.85, 2.77, 25.57], [2.78, 6.55, 25.59], [6.36, 4.75, 25.94], [4.46, 1.03, 25.95], [3.1, 3.02, 26.57], [0.5, 6.75, 26.52], [4.15, 6.84, 27.86], [6.64, 2.98, 27.83], [0.93, 1.08, 28.21], [2.7, 4.88, 28.3], [6.4, 6.42, 28.75], [4.44, 2.8, 28.89], [3.06, 0.9, 29.31], [0.54, 4.5, 29.31], [5.93, 5.04, 52.0], [2.32, 6.7, 52.0], [3.51, 4.52, 52.69], [7.11, 7.22, 52.69], [6.28, 0.85, 50.49], [2.68, 3.35, 50.49], [3.58, 0.84, 50.41], [7.19, 3.36, 50.41], [6.28, 4.62, 48.25], [2.67, 7.11, 48.25], [3.6, 4.62, 48.31], [7.21, 7.12, 48.31], [6.31, 0.85, 46.16], [2.71, 3.36, 46.16], [3.64, 0.86, 46.16], [0.03, 3.34, 46.16], [6.31, 4.61, 44.02], [2.71, 7.12, 44.02], [3.64, 4.63, 44.02], [0.03, 7.11, 44.02], [6.31, 0.85, 41.89], [2.71, 3.36, 41.89], [3.64, 0.86, 41.89], [0.03, 3.34, 41.89], [6.31, 4.61, 39.75], [2.71, 7.12, 39.75], [3.64, 4.63, 39.75], [0.03, 7.11, 39.75], [6.31, 0.85, 37.61], [2.71, 3.36, 37.61], [3.64, 0.86, 37.61], [0.03, 3.34, 37.61], [6.25, 4.68, 35.57], [2.66, 7.05, 35.57], [3.6, 4.58, 35.39], [7.21, 7.14, 35.45], [6.23, 0.95, 33.34], [2.77, 3.28, 33.17], [3.58, 0.77, 33.42], [0.1, 3.37, 33.51], [6.41, 4.83, 31.58], [2.61, 6.92, 31.38], [3.83, 4.46, 30.97], [7.13, 7.38, 31.12]], "relaxed_positions_A": [[4.18, 4.56, 7.79], [6.65, 0.8, 7.79], [0.92, 2.31, 8.89], [2.69, 6.08, 8.88], [6.12, 4.93, 9.19], [4.72, 1.16, 9.2], [3.15, 3.08, 9.47], [0.46, 6.85, 9.47], [4.13, 6.82, 10.85], [6.7, 3.06, 10.85], [0.83, 0.99, 11.48], [2.78, 4.75, 11.47], [6.38, 6.52, 11.8], [4.44, 2.76, 11.81], [3.08, 0.78, 12.44], [0.54, 4.55, 12.44], [4.14, 4.53, 13.68], [6.68, 0.76, 13.68], [0.84, 2.76, 14.24], [2.77, 6.53, 14.24], [6.38, 4.77, 14.68], [4.44, 1.0, 14.68], [3.07, 3.0, 15.23], [0.53, 6.77, 15.23], [4.14, 6.77, 16.51], [6.68, 3.0, 16.51], [0.84, 1.0, 17.07], [2.77, 4.77, 17.07], [6.38, 6.53, 17.51], [4.44, 2.76, 17.51], [3.07, 0.76, 18.06], [0.53, 4.53, 18.06], [4.14, 4.53, 19.34], [6.68, 0.76, 19.34], [0.84, 2.76, 19.9], [2.77, 6.53, 19.9], [6.38, 4.77, 20.34], [4.44, 1.0, 20.34], [3.07, 3.0, 20.89], [0.53, 6.77, 20.89], [4.14, 6.77, 22.17], [6.68, 3.0, 22.17], [0.84, 1.0, 22.73], [2.77, 4.77, 22.73], [6.38, 6.53, 23.17], [4.44, 2.76, 23.17], [3.07, 0.76, 23.72], [0.53, 4.53, 23.72], [4.12, 4.54, 24.99], [6.7, 0.77, 24.97], [0.84, 2.77, 25.58], [2.79, 6.55, 25.58], [6.36, 4.73, 25.96], [4.46, 1.01, 25.96], [3.1, 3.02, 26.57], [0.51, 6.75, 26.52], [4.16, 6.84, 27.86], [6.64, 2.97, 27.84], [0.93, 1.07, 28.21], [2.71, 4.87, 28.32], [6.42, 6.42, 28.75], [4.43, 2.81, 28.89], [3.07, 0.89, 29.32], [0.54, 4.49, 29.32], [5.92, 5.04, 52.0], [2.32, 6.71, 52.01], [3.5, 4.52, 52.69], [7.11, 7.22, 52.69], [6.28, 0.86, 50.49], [2.68, 3.36, 50.49], [3.58, 0.85, 50.42], [7.19, 3.37, 50.42], [6.28, 4.63, 48.26], [2.67, 7.12, 48.25], [3.6, 4.63, 48.32], [7.21, 7.12, 48.32], [6.31, 0.86, 46.16], [2.71, 3.37, 46.16], [3.63, 0.87, 46.16], [0.03, 3.35, 46.16], [6.31, 4.62, 44.03], [2.71, 7.13, 44.03], [3.63, 4.64, 44.03], [0.03, 7.12, 44.03], [6.31, 0.86, 41.89], [2.71, 3.37, 41.89], [3.63, 0.87, 41.89], [0.03, 3.35, 41.89], [6.31, 4.62, 39.75], [2.71, 7.13, 39.75], [3.63, 4.64, 39.75], [0.03, 7.12, 39.75], [6.31, 0.86, 37.62], [2.71, 3.37, 37.62], [3.63, 0.87, 37.62], [0.03, 3.35, 37.62], [6.25, 4.69, 35.56], [2.66, 7.06, 35.56], [3.6, 4.58, 35.4], [7.21, 7.15, 35.46], [6.23, 0.96, 33.35], [2.75, 3.28, 33.18], [3.59, 0.78, 33.43], [0.1, 3.38, 33.51], [6.38, 4.85, 31.57], [2.61, 6.92, 31.39], [3.81, 4.46, 30.99], [7.13, 7.4, 31.15]], "largest_force_eV_per_A": 0.017}, "notes_on_the_results": {"warnings": ["In r²SCAN's narrower gaps the two crystals' bands overlap, so charge that passes between them may make the offsets too small.", "The comparison with measurements had no search of the whole zone, and took every spin–orbit shift from r²SCAN, so it doesn't test how the edges of ZnAs are found here."]}, "run_times": ["structure search with the learned potential PET-MAD and D3 (108 atoms): 209 s on 16 vCPUs (AMD EPYC).", "r²SCAN+rVV10 potentials and edges of a bulk crystal in our DFT code, 2 runs (4 to 16 atoms): 6 to 7 s each on 16 vCPUs (AMD EPYC).", "HSE06 band edges of a bulk crystal in our DFT code, 2 runs (4 to 16 atoms): 13 to 26 s each on 16 vCPUs (AMD EPYC, Intel Xeon).", "r²SCAN+rVV10 relaxation of a slab in our DFT code, 3 runs (44 to 108 atoms): 49 to 187 s each on 16 vCPUs (AMD EPYC, Intel Xeon).", "r²SCAN+rVV10 single point of a slab in our DFT code, 3 runs (44 to 108 atoms): 68 to 227 s each on 16 vCPUs (AMD EPYC).", "HSE06 band edges of ZnAs, at listed points and over the zone, in our DFT code (16 atoms): 15 s on 16 vCPUs (AMD EPYC).", "HSE06 band edges of CdSe, at listed points and over the zone, in our DFT code (4 atoms): 12 s on 16 vCPUs (Intel Xeon)."]}